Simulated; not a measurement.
{"formula": "Ra2LaTaO6", "space_group": "C2/m", "property": "Bader charges", "method": {"name": "r²SCAN, with Bader's analysis of the density", "program": "our DFT code", "known_error": "In our tests on over 100 crystals, our DFT code's and VASP's mean charges of an element differed by 0.01 e in the median, and by about 0.3 e at most, in perchlorates, where our DFT code's match a calculation with all the electrons."}, "notes": ["A Bader charge is not an oxidation state: in a salt it's usually smaller, and in an alloy it also counts how the atoms share the space.", "Our own script averages the atoms' charges, and gives any maximum of the density on a bond between two like atoms of a non-metal or metalloid to those atoms.", "The values leave out spin–orbit coupling.", "The remaining notes are on the crystal's structure and ground state.", "Nearly all the compounds of Ra from which the hull is built are copies of like elements' compounds, so a missing competing phase is likelier than usual.", "In a wide-gap oxide of Ti, V, Nb, Ta, Mo or W, the gap in r²SCAN is typically 0 to 15% below the measured edge of absorption, by our tests."], "values": {"mean_charges_e": {"Ra": 1.62, "La": 2.1, "Ta": 3.0, "O": -1.39}, "mean_basin_volumes_Å3": {"Ra": 26.8, "La": 17.6, "Ta": 9.0, "O": 14.6}}, "structure": {"cell": {"a": 10.705, "b": 6.178, "c": 6.212, "beta": 125.33}, "sites": [["Ra", "4i", 0.2493, 0, 0.7479], ["La", "2a", 0, 0, 0], ["Ta", "2d", 0, 0.5, 0.5], ["O", "4i", 0.2725, 0, 0.2321], ["O", "8j", 0.021, 0.271, 0.2943]], "relaxed_in": "r²SCAN", "starting_structure": "a guess, made by putting other elements into another crystal's structure, with its cell estimated from like compounds, by learned potentials and a fit to DFT's volumes"}, "ground_state": {"method": "r²SCAN", "program": "our DFT code", "energy_above_hull_meV_per_atom": 0, "magnetic_order": "none"}, "run_times": {"this_property": ["Our DFT code, r²SCAN single point with Bader charges (10 atoms, 6×6×6 k-mesh): 24 s on 4 vCPUs (Intel Xeon)."]}}